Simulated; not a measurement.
{"series": "The (101) films of Os2Al3 (Os2Al3 type) with both faces ending in Al that, as cut, lies 0.59 Å above the next layer, of Al", "what_changes": "the thickness", "about": "These values are gathered from the members' own records, and the series may have further members that aren't given here. A pair of members is compared in the methods that have both. The methods disagree on it if two put it in opposite orders, each by more than any stated margin, and it's otherwise too close to tell if one is within that margin. Signs are counted likewise. A percentage is null where the mean size is within the margin. Agreement between methods doesn't show that they're right.", "quantities": [{"quantity": "the ballistic conductance per area along [010], in 1/(fΩ m²)", "methods_and_checks": [{"for": ["0.36 nm, of Al4Os2", "0.67 nm, of Al7Os4", "1.88 nm, of Al19Os12", "3.09 nm, of Al31Os20"], "about": "Plane-wave DFT in VASP, for perfect, free-standing cuts through the crystal, relaxed in r²SCAN in their shortest repeat, and scaled to each other method's lattice. PBEsol+SOC has spin–orbit coupling. Sizes are nominal. The ballistic conductance counts the open channels at 300 K, and isn't a resistivity. It hasn't been checked against measurements."}, {"for": ["1.27 nm, of Al13Os8"], "about": "Plane-wave DFT in VASP, for perfect, free-standing cuts through the crystal, relaxed in r²SCAN in their shortest repeat, and scaled to each other method's lattice. Sizes are nominal. The ballistic conductance counts the open channels at 300 K, and isn't a resistivity. It hasn't been checked against measurements."}], "members": [{"member": "0.36 nm, of Al4Os2", "r²SCAN": 0.579, "PBEsol": 0.578, "RPBE": 0.563, "PBEsol+SOC": 0.568}, {"member": "0.67 nm, of Al7Os4", "r²SCAN": 0.57, "PBEsol": 0.612, "RPBE": 0.58, "PBEsol+SOC": 0.604}, {"member": "1.27 nm, of Al13Os8", "note": "It has moments in r²SCAN, unlike the bulk in these runs. r²SCAN tends to overestimate a metal's moments, so they may be too large or spurious. The methods differ by over half on the largest moment, which is part of their spread.", "r²SCAN": 0.403, "PBEsol": 0.583, "RPBE": 0.504}, {"member": "1.88 nm, of Al19Os12", "note": "It has moments in r²SCAN, unlike the bulk in these runs. r²SCAN tends to overestimate a metal's moments, so they may be too large or spurious. The methods differ by over half on the largest moment, which is part of their spread. PBEsol's state has some spin, which PBEsol+SOC leaves out, so their difference needn't have the size, or even the sign, of spin–orbit coupling's own effect.", "r²SCAN": 0.423, "PBEsol": 0.594, "RPBE": 0.522, "PBEsol+SOC": 0.485}, {"member": "3.09 nm, of Al31Os20", "note": "It has moments in r²SCAN, unlike the bulk in these runs. r²SCAN tends to overestimate a metal's moments, so they may be too large or spurious. The methods differ by over half on the largest moment, which is part of their spread. PBEsol's state has some spin, which PBEsol+SOC leaves out, so their difference needn't have the size, or even the sign, of spin–orbit coupling's own effect.", "r²SCAN": 0.441, "PBEsol": 0.523, "RPBE": 0.479, "PBEsol+SOC": 0.524}], "agreement": {"margin": 0.02, "all methods": {"on_each_member's_sign": {"agree": 5, "disagree": 0}, "on_each_pair's_order": {"agree": 3, "disagree": 2, "too_close_to_tell": 5}}, "PBEsol against r²SCAN": {"on_each_member's_sign": {"agree": 5, "disagree": 0}, "on_each_pair's_order": {"agree": 3, "disagree": 1, "too_close_to_tell": 6}, "mean_difference": 0.0948, "mean_absolute_difference_as_percent_of_the_mean_size": 19.7, "mean_absolute_difference_in_changes_between_members_as_percent_of_their_mean_size": 98.4}, "RPBE against r²SCAN": {"on_each_member's_sign": {"agree": 5, "disagree": 0}, "on_each_pair's_order": {"agree": 6, "disagree": 1, "too_close_to_tell": 3}, "mean_difference": 0.0464, "mean_absolute_difference_as_percent_of_the_mean_size": 10.9, "mean_absolute_difference_in_changes_between_members_as_percent_of_their_mean_size": 64.7}, "PBEsol+SOC against r²SCAN": {"on_each_member's_sign": {"agree": 4, "disagree": 0}, "on_each_pair's_order": {"agree": 4, "disagree": 0, "too_close_to_tell": 2}, "mean_difference": 0.042, "mean_absolute_difference_as_percent_of_the_mean_size": 9.4, "mean_absolute_difference_in_changes_between_members_as_percent_of_their_mean_size": 51.9}}}, {"quantity": "the ballistic conductance per area along [1-1-1], in 1/(fΩ m²)", "methods_and_checks": [{"for": ["0.36 nm, of Al4Os2", "0.67 nm, of Al7Os4", "1.88 nm, of Al19Os12", "3.09 nm, of Al31Os20"], "about": "Plane-wave DFT in VASP, for perfect, free-standing cuts through the crystal, relaxed in r²SCAN in their shortest repeat, and scaled to each other method's lattice. PBEsol+SOC has spin–orbit coupling. Sizes are nominal. The ballistic conductance counts the open channels at 300 K, and isn't a resistivity. It hasn't been checked against measurements."}, {"for": ["1.27 nm, of Al13Os8"], "about": "Plane-wave DFT in VASP, for perfect, free-standing cuts through the crystal, relaxed in r²SCAN in their shortest repeat, and scaled to each other method's lattice. Sizes are nominal. The ballistic conductance counts the open channels at 300 K, and isn't a resistivity. It hasn't been checked against measurements."}], "members": [{"member": "0.36 nm, of Al4Os2", "r²SCAN": 0.269, "PBEsol": 0.279, "RPBE": 0.272, "PBEsol+SOC": 0.277}, {"member": "0.67 nm, of Al7Os4", "r²SCAN": 0.415, "PBEsol": 0.452, "RPBE": 0.436, "PBEsol+SOC": 0.376}, {"member": "1.27 nm, of Al13Os8", "note": "It has moments in r²SCAN, unlike the bulk in these runs. r²SCAN tends to overestimate a metal's moments, so they may be too large or spurious. The methods differ by over half on the largest moment, which is part of their spread.", "r²SCAN": 0.213, "PBEsol": 0.298, "RPBE": 0.272}, {"member": "1.88 nm, of Al19Os12", "note": "It has moments in r²SCAN, unlike the bulk in these runs. r²SCAN tends to overestimate a metal's moments, so they may be too large or spurious. The methods differ by over half on the largest moment, which is part of their spread. PBEsol's state has some spin, which PBEsol+SOC leaves out, so their difference needn't have the size, or even the sign, of spin–orbit coupling's own effect.", "r²SCAN": 0.207, "PBEsol": 0.263, "RPBE": 0.243, "PBEsol+SOC": 0.189}, {"member": "3.09 nm, of Al31Os20", "note": "It has moments in r²SCAN, unlike the bulk in these runs. r²SCAN tends to overestimate a metal's moments, so they may be too large or spurious. The methods differ by over half on the largest moment, which is part of their spread. PBEsol's state has some spin, which PBEsol+SOC leaves out, so their difference needn't have the size, or even the sign, of spin–orbit coupling's own effect.", "r²SCAN": 0.187, "PBEsol": 0.215, "RPBE": 0.202, "PBEsol+SOC": 0.186}], "agreement": {"margin": 0.009, "all methods": {"on_each_member's_sign": {"agree": 5, "disagree": 0}, "on_each_pair's_order": {"agree": 7, "disagree": 1, "too_close_to_tell": 2}}, "PBEsol against r²SCAN": {"on_each_member's_sign": {"agree": 5, "disagree": 0}, "on_each_pair's_order": {"agree": 8, "disagree": 1, "too_close_to_tell": 1}, "mean_difference": 0.0432, "mean_absolute_difference_as_percent_of_the_mean_size": 16.7, "mean_absolute_difference_in_changes_between_members_as_percent_of_their_mean_size": 34.4}, "RPBE against r²SCAN": {"on_each_member's_sign": {"agree": 5, "disagree": 0}, "on_each_pair's_order": {"agree": 8, "disagree": 0, "too_close_to_tell": 2}, "mean_difference": 0.0268, "mean_absolute_difference_as_percent_of_the_mean_size": 10.4, "mean_absolute_difference_in_changes_between_members_as_percent_of_their_mean_size": 25.7}, "PBEsol+SOC against r²SCAN": {"on_each_member's_sign": {"agree": 4, "disagree": 0}, "on_each_pair's_order": {"agree": 5, "disagree": 0, "too_close_to_tell": 1}, "mean_difference": -0.0125, "mean_absolute_difference_as_percent_of_the_mean_size": 6.1, "mean_absolute_difference_in_changes_between_members_as_percent_of_their_mean_size": 21.2}}}, {"quantity": "the excess energy over the bulk and any surplus element, for the nominal surface, as a mean of both faces, in J/m²", "methods_and_checks": [{"for": ["0.36 nm, of Al4Os2", "0.67 nm, of Al7Os4", "1.88 nm, of Al19Os12", "3.09 nm, of Al31Os20"], "about": "Plane-wave DFT in VASP, for perfect, free-standing cuts through the crystal, relaxed in r²SCAN in their shortest repeat, and scaled to each other method's lattice. PBEsol+SOC has spin–orbit coupling. Sizes are nominal. The ballistic conductance counts the open channels at 300 K, and isn't a resistivity. It hasn't been checked against measurements."}, {"for": ["1.27 nm, of Al13Os8"], "about": "Plane-wave DFT in VASP, for perfect, free-standing cuts through the crystal, relaxed in r²SCAN in their shortest repeat, and scaled to each other method's lattice. Sizes are nominal. The ballistic conductance counts the open channels at 300 K, and isn't a resistivity. It hasn't been checked against measurements."}], "members": [{"member": "0.36 nm, of Al4Os2", "r²SCAN": 1.72, "PBEsol": 1.76, "RPBE": 1.46}, {"member": "0.67 nm, of Al7Os4", "r²SCAN": 1.84, "PBEsol": 1.89, "RPBE": 1.56}, {"member": "1.27 nm, of Al13Os8", "note": "It has moments in r²SCAN, unlike the bulk in these runs. r²SCAN tends to overestimate a metal's moments, so they may be too large or spurious. The methods differ by over half on the largest moment, which is part of their spread.", "r²SCAN": 1.84, "PBEsol": 1.91, "RPBE": 1.58}, {"member": "1.88 nm, of Al19Os12", "note": "It has moments in r²SCAN, unlike the bulk in these runs. r²SCAN tends to overestimate a metal's moments, so they may be too large or spurious. The methods differ by over half on the largest moment, which is part of their spread. PBEsol's state has some spin, which PBEsol+SOC leaves out, so their difference needn't have the size, or even the sign, of spin–orbit coupling's own effect.", "r²SCAN": 1.83, "PBEsol": 1.9, "RPBE": 1.57}, {"member": "3.09 nm, of Al31Os20", "note": "It has moments in r²SCAN, unlike the bulk in these runs. r²SCAN tends to overestimate a metal's moments, so they may be too large or spurious. The methods differ by over half on the largest moment, which is part of their spread. PBEsol's state has some spin, which PBEsol+SOC leaves out, so their difference needn't have the size, or even the sign, of spin–orbit coupling's own effect.", "r²SCAN": 1.83, "PBEsol": 1.89, "RPBE": 1.57}], "agreement": {"margin": 0.03, "all methods": {"on_each_member's_sign": {"agree": 5, "disagree": 0}, "on_each_pair's_order": {"agree": 4, "disagree": 0, "too_close_to_tell": 6}}, "PBEsol against r²SCAN": {"on_each_member's_sign": {"agree": 5, "disagree": 0}, "on_each_pair's_order": {"agree": 4, "disagree": 0, "too_close_to_tell": 6}, "mean_difference": 0.058, "mean_absolute_difference_as_percent_of_the_mean_size": 3.2, "mean_absolute_difference_in_changes_between_members_as_percent_of_their_mean_size": 32.0}, "RPBE against r²SCAN": {"on_each_member's_sign": {"agree": 5, "disagree": 0}, "on_each_pair's_order": {"agree": 4, "disagree": 0, "too_close_to_tell": 6}, "mean_difference": -0.264, "mean_absolute_difference_as_percent_of_the_mean_size": 14.6, "mean_absolute_difference_in_changes_between_members_as_percent_of_their_mean_size": 16.0}}}]}